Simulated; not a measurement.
{"formula": "Sr4PtZr3O12", "space_group": "P-1", "property": "Bader charges", "method": {"name": "r²SCAN, with Bader's analysis of the density", "program": "our DFT code", "known_error": "In our tests on over 100 crystals, our DFT code's and VASP's mean charges of an element differed by 0.01 e in the median, and by about 0.3 e at most, in perchlorates, where our DFT code's match a calculation with all the electrons."}, "notes": ["Sites are numbered by element in the order of the structure's list, and are given only where an element's atoms differ by 0.05 e or more.", "A Bader charge is not an oxidation state: in a salt it's usually smaller, and in an alloy it also counts how the atoms share the space.", "Our own script averages the atoms' charges, and gives any maximum of the density on a bond between two like atoms of a non-metal or metalloid to those atoms.", "The values leave out spin–orbit coupling.", "The remaining notes are on the crystal's structure and ground state.", "In our tests on compounds of Rh, Ir, Pd, Pt or Au with oxygen or a halogen, the gap in r²SCAN was typically 30 to 50% narrower than HSE06's, which may itself be too wide."], "values": {"mean_charges_e": {"Sr": 1.62, "Pt": 1.63, "Zr": 2.63, "O": -1.34}, "charges_of_unlike_sites_e": {"O1": -1.25, "O2": -1.42, "O3": -1.25, "O4": -1.25, "O5": -1.42, "O6": -1.42}, "mean_basin_volumes_Å3": {"Sr": 16.2, "Pt": 12.3, "Zr": 9.8, "O": 13.6}}, "structure": {"cell": {"a": 5.745, "b": 5.752, "c": 8.155, "alpha": 90.06, "beta": 90.01, "gamma": 90.06}, "sites": [["Sr", "2i", 0.0016, 0.4746, 0.2431], ["Sr", "2i", 0.4957, 0.9778, 0.2435], ["Pt", "1a", 0, 0, 0], ["Zr", "1b", 0, 0, 0.5], ["Zr", "1e", 0.5, 0.5, 0], ["Zr", "1h", 0.5, 0.5, 0.5], ["O", "2i", 0.0609, 0.9885, 0.7547], ["O", "2i", 0.2017, 0.7021, 0.469], ["O", "2i", 0.2253, 0.7334, 0.0307], ["O", "2i", 0.2666, 0.2256, 0.0332], ["O", "2i", 0.2982, 0.2014, 0.4678], ["O", "2i", 0.437, 0.4852, 0.7509]], "relaxed_in": "r²SCAN", "starting_structure": "a guess, made by putting other elements into another crystal's structure, and relaxing or resizing it with learned potentials"}, "ground_state": {"method": "r²SCAN", "program": "our DFT code", "energy_above_hull_meV_per_atom": 0, "magnetic_order": "none"}, "run_times": {"this_property": ["Our DFT code, r²SCAN single point with Bader charges (20 atoms, 150 k-points): 16 s on 16 vCPUs (AMD EPYC)."]}}